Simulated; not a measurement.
{"material": "amorphous Si₇₅Sc₂₅ oxynitride with 40% N", "family": "silicate, aluminate and oxynitride glasses", "design": {"Al": 0, "Mg": 0, "Sr": 0, "La": 0, "Y": 0, "Sc": 25, "Ta": 0, "Ti": 0, "nitrogen": 40}, "nominal_atomic_percent": {"Si": 29.27, "Sc": 9.76, "O": 36.59, "N": 24.39}, "method": "One small cell of this glass, which a learned potential quenched from the melt. r²SCAN in the DFT code relaxed the atoms without spin, in a cell whose volume the potential had set, and HSE06 was run on the result. A gap lies between a cell's highest filled and lowest empty levels at Γ, so tail and defect states count. The formation energy is from the elements' crystals and O₂ and N₂ molecules, with no correction. The quench is many orders of magnitude faster than any real melt's, and the glass has no hydrogen or pores, so a deposited film may be denser or lighter. This composition may crystallise, unmix or lose nitrogen when it is really melted.", "check_against_measurements": "None of these values has been checked against measurements.", "atoms_in_the_cell": {"N": 20, "O": 30, "Sc": 8, "Si": 24}, "shows_crystalline_order": false, "formation_energy_ev_per_atom": -2.272, "r2scan_gap_ev": 3.379, "hse06_gap_ev": 4.514, "relaxation": {"converged": true, "steps": 6, "energy_change_ev": -0.183, "largest_force_left_ev_per_angstrom": 0.053}, "structure_from_the_learned_potential": {"cubic_cell_side_angstrom": 10.052, "positions_angstrom": {"N": [[6.366, 3.95, 4.508], [5.232, 0.815, 4.101], [6.306, 1.976, 1.837], [0.919, 7.387, 7.457], [5.395, 3.221, 7.118], [8.959, 5.385, 5.149], [5.555, 7.111, 1.021], [4.33, 8.056, 4.6], [7.259, 2.665, 9.16], [3.047, 0.639, 5.337], [8.469, 3.209, 3.448], [0.025, 7.925, 1.195], [6.052, 9.204, 9.134], [5.652, 9.614, 6.442], [6.495, 4.359, 1.488], [1.45, 0.257, 7.651], [0.058, 5.426, 2.523], [8.281, 3.037, 6.446], [0.517, 5.567, 9.735], [3.524, 1.811, 2.557]], "O": [[3.718, 3.298, 4.861], [4.238, 5.792, 3.295], [9.311, 0.234, 0.031], [8.26, 9.529, 7.298], [2.415, 6.75, 1.658], [7.166, 6.463, 3.042], [7.884, 9.531, 4.704], [1.611, 5.973, 4.605], [0.912, 2.325, 5.939], [0.451, 9.975, 5.103], [1.228, 3.111, 2.964], [2.28, 9.228, 2.184], [9.557, 10.048, 2.684], [7.199, 7.401, 6.084], [9.739, 7.745, 4.088], [2.769, 5.594, 7.755], [2.648, 2.75, 8.092], [7.525, 8.975, 1.321], [8.201, 6.05, 0.605], [1.797, 1.417, 0.156], [5.019, 9.574, 1.634], [0.058, 2.435, 8.391], [7.603, 5.009, 7.982], [4.706, 5.529, 5.916], [9.492, 3.156, 1.036], [4.316, 0.927, 8.327], [4.71, 3.107, 9.766], [2.137, 8.566, 9.693], [0.256, 4.694, 7.357], [3.519, 8.526, 7.57]], "Sc": [[1.632, 1.205, 2.027], [2.495, 5.0, 2.984], [7.784, 0.475, 8.907], [5.898, 6.521, 4.549], [4.036, 7.707, 2.511], [8.787, 6.416, 6.96], [3.036, 6.72, 6.089], [9.06, 4.092, 9.473]], "Si": [[1.268, 5.84, 8.237], [1.543, 1.655, 8.677], [8.091, 3.941, 4.948], [9.09, 9.3, 1.262], [9.948, 3.133, 6.889], [7.039, 3.483, 7.648], [1.708, 8.137, 1.134], [6.839, 3.336, 2.85], [9.79, 6.275, 1.007], [3.745, 1.769, 4.24], [7.239, 9.054, 6.148], [6.053, 8.659, 0.657], [6.167, 3.026, 0.438], [5.017, 3.968, 5.606], [4.258, 2.547, 8.297], [4.535, 9.657, 5.12], [1.877, 8.687, 8.101], [0.009, 6.153, 4.12], [5.037, 0.99, 2.404], [9.395, 9.318, 4.164], [6.77, 6.055, 1.524], [1.483, 0.758, 6.0], [9.813, 3.677, 2.508], [4.883, 9.501, 7.96]]}}, "structure_relaxed_by_dft": {"cubic_cell_side_angstrom": 10.052, "positions_angstrom": {"N": [[6.366, 3.943, 4.51], [5.252, 0.819, 4.097], [6.31, 1.963, 1.816], [0.945, 7.366, 7.436], [5.392, 3.226, 7.122], [8.98, 5.365, 5.162], [5.546, 7.103, 1.006], [4.354, 8.059, 4.586], [7.247, 2.687, 9.155], [3.087, 0.64, 5.343], [8.468, 3.232, 3.439], [10.038, 7.938, 1.193], [6.057, 9.26, 9.161], [5.677, 9.62, 6.461], [6.463, 4.354, 1.497], [1.462, 0.243, 7.648], [0.045, 5.437, 2.519], [8.285, 3.023, 6.45], [0.497, 5.599, 9.717], [3.556, 1.814, 2.547]], "O": [[3.732, 3.279, 4.869], [4.212, 5.781, 3.242], [9.277, 0.243, 0.067], [8.292, 9.51, 7.345], [2.378, 6.762, 1.651], [7.137, 6.441, 3.051], [7.925, 9.57, 4.758], [1.616, 5.981, 4.586], [0.919, 2.315, 5.941], [0.519, 9.972, 5.065], [1.222, 3.132, 2.945], [2.252, 9.249, 2.166], [9.534, 10.046, 2.705], [7.23, 7.425, 6.068], [9.734, 7.742, 4.118], [2.78, 5.565, 7.753], [2.642, 2.743, 8.096], [7.488, 8.961, 1.361], [8.183, 6.025, 0.607], [1.803, 1.389, 0.156], [4.984, 9.553, 1.647], [0.071, 2.426, 8.4], [7.601, 5.038, 7.933], [4.701, 5.52, 5.902], [9.471, 3.193, 1.025], [4.298, 0.926, 8.304], [4.683, 3.081, 9.77], [2.114, 8.533, 9.69], [0.263, 4.689, 7.361], [3.518, 8.517, 7.58]], "Sc": [[1.707, 1.221, 2.042], [2.47, 5.046, 2.912], [7.785, 0.498, 8.917], [5.894, 6.525, 4.557], [4.029, 7.673, 2.493], [8.768, 6.433, 6.933], [3.038, 6.698, 6.096], [9.055, 4.113, 9.476]], "Si": [[1.277, 5.828, 8.227], [1.55, 1.634, 8.683], [8.089, 3.928, 4.953], [9.047, 9.313, 1.296], [9.96, 3.129, 6.899], [7.035, 3.497, 7.651], [1.671, 8.154, 1.144], [6.833, 3.324, 2.843], [9.764, 6.288, 1.006], [3.777, 1.762, 4.239], [7.272, 9.074, 6.184], [6.032, 8.657, 0.664], [6.149, 3.032, 0.431], [5.012, 3.958, 5.609], [4.25, 2.54, 8.291], [4.578, 9.649, 5.116], [1.875, 8.668, 8.1], [0.012, 6.156, 4.114], [5.065, 0.963, 2.401], [9.412, 9.323, 4.181], [6.747, 6.048, 1.533], [1.521, 0.755, 6.003], [9.815, 3.691, 2.498], [4.891, 9.506, 7.966]]}}, "run_times": ["a learned potential's quench at 7 K/ps in LAMMPS, 4 melts to a run, 4 runs (397 to 400 atoms): 4,417 to 4,477 s each on 4 vCPUs (AMD EPYC).", "a learned potential's quench of 6 small cells in LAMMPS (82 atoms): 309 s on 4 vCPUs (AMD EPYC).", "r²SCAN relaxation, 6 runs (82 atoms): 15 to 54 s each on 16 vCPUs (AMD EPYC, Intel Xeon).", "r²SCAN single point, 6 runs (82 atoms): 6 to 17 s each on 16 vCPUs (AMD EPYC, Intel Xeon).", "HSE06 single point, 6 runs (82 atoms): 13 to 32 s each on 16 vCPUs (AMD EPYC, Intel Xeon)."]}